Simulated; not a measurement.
{"series": "Ordered monolayers: R = dodecyl; bare Pd(111); 5.09 molecules per nm²", "what_changes": "the head", "about": "These values are gathered from the members' own records, and the series may have further members that aren't given here. A pair of members is compared in the methods that have both. The methods disagree on it if two put it in opposite orders, each by more than any stated margin, and it's otherwise too close to tell if one is within that margin. Signs are counted likewise. A percentage is null where the mean size is within the margin. Agreement between methods doesn't show that they're right.", "quantities": [{"quantity": "the energy of the equation, per molecule, in eV", "methods_and_checks": ["Plane-wave PAW DFT in VASP 6.6.1, at 0 K with no vibrations. rev-vdW-DF2 relaxed the structures, and r²SCAN+rVV10, optB88-vdW and BEEF-vdW are single points on those. These calculations missed our marks against measured monolayers, as their changes of work function are off by 69 to 87%, mostly too negative, and their energies are unchecked. A second, harder search of 55 random layers found a packing over 0.1 eV lower for 3 of them, by up to 0.3 eV (16%). It moved their changes of work function, which depend strongly on the packing, by about 0.14 eV (12%) on average, and by up to 1.6 eV."], "members": [{"member": "R–COOH → RCOO* + ½ H₂", "rev-vdW-DF2": -1.16, "r²SCAN+rVV10": -1.32, "optB88-vdW": -1.66, "BEEF-vdW": -0.52}, {"member": "R–NH₂ → RNH₂*", "rev-vdW-DF2": -1.69, "r²SCAN+rVV10": -1.83, "optB88-vdW": -2.11, "BEEF-vdW": -0.98}, {"member": "R–PO(OH)₂ → RPO₃H* + ½ H₂", "rev-vdW-DF2": -1.73, "r²SCAN+rVV10": -2.02, "optB88-vdW": -2.28, "BEEF-vdW": -0.77}, {"member": "R–SH → RS* + ½ H₂", "rev-vdW-DF2": -2.34, "r²SCAN+rVV10": -2.48, "optB88-vdW": -2.66, "BEEF-vdW": -1.55}], "agreement": {"margin": 0.1, "all methods": {"on_each_member's_sign": {"agree": 4, "disagree": 0}, "on_each_pair's_order": {"agree": 5, "disagree": 1}}, "r²SCAN+rVV10 against rev-vdW-DF2": {"on_each_member's_sign": {"agree": 4, "disagree": 0}, "on_each_pair's_order": {"agree": 5, "disagree": 0, "too_close_to_tell": 1}, "mean_difference": -0.183, "mean_absolute_difference_as_percent_of_the_mean_size": 10.5, "mean_absolute_difference_in_changes_between_members_as_percent_of_their_mean_size": 13.1}, "optB88-vdW against rev-vdW-DF2": {"on_each_member's_sign": {"agree": 4, "disagree": 0}, "on_each_pair's_order": {"agree": 5, "disagree": 0, "too_close_to_tell": 1}, "mean_difference": -0.448, "mean_absolute_difference_as_percent_of_the_mean_size": 25.9, "mean_absolute_difference_in_changes_between_members_as_percent_of_their_mean_size": 21.5}, "BEEF-vdW against rev-vdW-DF2": {"on_each_member's_sign": {"agree": 4, "disagree": 0}, "on_each_pair's_order": {"agree": 5, "disagree": 0, "too_close_to_tell": 1}, "mean_difference": 0.775, "mean_absolute_difference_as_percent_of_the_mean_size": 44.8, "mean_absolute_difference_in_changes_between_members_as_percent_of_their_mean_size": 29.1}}}, {"quantity": "the change of work function, in eV", "methods_and_checks": ["Plane-wave PAW DFT in VASP 6.6.1, at 0 K with no vibrations. rev-vdW-DF2 relaxed the structures, and r²SCAN+rVV10, optB88-vdW and BEEF-vdW are single points on those. These calculations missed our marks against measured monolayers, as their changes of work function are off by 69 to 87%, mostly too negative, and their energies are unchecked. A second, harder search of 55 random layers found a packing over 0.1 eV lower for 3 of them, by up to 0.3 eV (16%). It moved their changes of work function, which depend strongly on the packing, by about 0.14 eV (12%) on average, and by up to 1.6 eV."], "members": [{"member": "R–COOH → RCOO* + ½ H₂", "rev-vdW-DF2": -1.45, "r²SCAN+rVV10": -1.34, "optB88-vdW": -1.39, "BEEF-vdW": -1.21}, {"member": "R–NH₂ → RNH₂*", "rev-vdW-DF2": -3.23, "r²SCAN+rVV10": -3.24, "optB88-vdW": -3.24, "BEEF-vdW": -3.13}, {"member": "R–PO(OH)₂ → RPO₃H* + ½ H₂", "rev-vdW-DF2": -1.69, "r²SCAN+rVV10": -1.55, "optB88-vdW": -1.67, "BEEF-vdW": -1.45}, {"member": "R–SH → RS* + ½ H₂", "rev-vdW-DF2": -1.95, "r²SCAN+rVV10": -1.85, "optB88-vdW": -1.92, "BEEF-vdW": -1.75}], "agreement": {"margin": 0.3, "all methods": {"on_each_member's_sign": {"agree": 4, "disagree": 0}, "on_each_pair's_order": {"agree": 4, "disagree": 0, "too_close_to_tell": 2}}, "r²SCAN+rVV10 against rev-vdW-DF2": {"on_each_member's_sign": {"agree": 4, "disagree": 0}, "on_each_pair's_order": {"agree": 4, "disagree": 0, "too_close_to_tell": 2}, "mean_difference": 0.085, "mean_absolute_difference_as_percent_of_the_mean_size": 4.3, "mean_absolute_difference_in_changes_between_members_as_percent_of_their_mean_size": 8.2}, "optB88-vdW against rev-vdW-DF2": {"on_each_member's_sign": {"agree": 4, "disagree": 0}, "on_each_pair's_order": {"agree": 4, "disagree": 0, "too_close_to_tell": 2}, "mean_difference": 0.025, "mean_absolute_difference_as_percent_of_the_mean_size": 1.4, "mean_absolute_difference_in_changes_between_members_as_percent_of_their_mean_size": 3.9}, "BEEF-vdW against rev-vdW-DF2": {"on_each_member's_sign": {"agree": 4, "disagree": 0}, "on_each_pair's_order": {"agree": 4, "disagree": 0, "too_close_to_tell": 2}, "mean_difference": 0.195, "mean_absolute_difference_as_percent_of_the_mean_size": 9.4, "mean_absolute_difference_in_changes_between_members_as_percent_of_their_mean_size": 8.2}}}]}